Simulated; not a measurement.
{"reaction": "NbF5 + H → NbF4 + HF", "what": "Abstraction in the gas: H takes F from Nb.", "about": "One reaction of two uncharged molecules in the gas. The first is a precursor for atomic layer or chemical vapour deposition, a fragment of one or the product of its earlier exchanges, and the other a co-reactant, etchant, by-product or radical that it may meet. Such reactions run where doses overlap, and are only analogues of those on a surface. The reaction was listed by rule, so the same pair may react faster in another way, and its molecules may never have been made. Each is taken as a monomer, though some, such as BH3 and many of Al's, dimerise. Formulas show which atoms are joined, and no multiple bonds.", "method": {"program": "PySCF 2.15.1, in Gaussian basis sets with density fitting. Elements beyond Kr have scalar-relativistic core potentials, and lighter ones no relativity.", "search": "The learned potential OrbMol-v2 searched each molecule's shapes, conformers and spins. It sought the path from random guesses with the bonds half made, and by drawing the free molecules together, and followed each saddle down on both sides. Isomers of one complex are taken to interconvert freely.", "structures": "The lowest few forms of each molecule and the lowest path's saddles were relaxed in ωB97X-D3(BJ), in def2-TZVP with def2-SVP on C and H. So were that path's intermediates, and the reactants' complex and the deepest one where the potential binds them by over 34 kJ/mol, in one whole spin. That functional also gave the harmonic vibrations (by finite differences), the dipoles, the Mayer bond orders and the Hirshfeld charges, whose free atoms are spherical, spin-restricted Hartree–Fock ones.", "energies": "Single points on those structures in def2-TZVPD, with no counterpoise correction. ωB97M-V is the main method, and each molecule has the spin that is lowest in it. Open shells are unrestricted, and so is a singlet saddle, pair's complex or molecule with a partly filled d shell, where ωB97X-D3(BJ) finds that lower. Those states were tested for stability only in that functional, from which the others start. The d⁰ molecules of Cr, Ru and Os were tested too, unless a doubt says otherwise, but are taken as open shells only where all four functionals prefer that by 8 kJ/mol or more, since exact exchange favours it. Other singlet molecules are restricted and untested. r²SCAN has no exact exchange, and usually puts barriers too low. Spin–orbit coupling is left out, but for the levels of free O, OH and halogen atoms, which are from separate first-order PBE0 runs in our DFT code.", "CCSD(T)": "On restricted Hartree–Fock orbitals with a frozen core, in def2-TZVPP, plus MP2's change on going to def2-QZVPP. It isn't extrapolated to a complete basis. Transition metals' outer s and p shells, and the d shells of Ga to Br and In to I, are correlated in these valence bases with no counterpoise correction, which overbinds their saddles and complexes (by up to 26 kJ/mol, or 39%, in a few tests in MP2).", "thermal_terms": "Ideal gases at 1 bar, of rigid rotors with unscaled harmonic vibrations, each in one conformer. The entropy of modes under about 100 cm⁻¹ is damped by Grimme's formula. All the methods share these terms.", "rates": "Transition-state theory from the free reactants over each saddle, with Eckart's tunnelling. That is in series with their meeting, as hard spheres 5 Å across, and with the products' parting, by detailed balance with such a meeting (or for a single product, with its falling apart at kT/h). They're forward rates, in the limit of high pressure, with any complex in a steady state. An error of 10 kJ/mol changes one eightfold at 300 °C. The shared entropies' error can be tenfold too, and isn't in the spread."}, "known_errors": ["Against measurements on small molecules, ωB97M-V missed three of our five marks. Its reaction enthalpies are off by 7 kJ/mol on average (8%) in 27 cases with no transition metal, which passed, and by 20 (24%) in 14 with one, which missed. Its 16 rates of abstraction are off threefold on average, which passed. Its 12 other rates are off twentyfold, and their changes between like cases by 106%, which missed. The worst are its only two of transition metals: Ti(NMe2)4 with NH3 is ten million times too slow, for no known reason, and Fe(CO)4 with H2, which changes spin, 20,000 times too fast. Its 20 activation energies are off by 7 kJ/mol (42%), which missed. In that order CCSD(T), which lacks that Ti case, is off by 6%, 16%, elevenfold, eightfold and 21%. Four more cases have no calculated rate. Nearly all the rates are of silanes and germanes, and none is of Mo, W, Ru, Rh or Ir, nor of an exchange between centres, a silylation, an addition to an oxo or a transfer of O.", "In 47 random cases with a rate, most of them small, a separate search from other random starts gave one over ten times higher in 1 (2%), by 300,000 times, and over ten times lower in 2.", "DFT refines only the potential's lowest saddle for a stage, unless that fails. "], "molecules": {"NbF5": {"spin": "singlet", "reacting_bonds": ["Nb–F 1.87 Å, order 0.93"], "charges_e": ["Nb +1.16"], "dipole_D": 0.01, "symmetry_number": 6}, "H": {"spin": "doublet", "dipole_D": 0.0, "symmetry_number": 1}, "NbF4": {"spin": "doublet", "charges_e": ["Nb +1.03"], "dipole_D": 0.01, "symmetry_number": 4}, "HF": {"spin": "singlet", "reacting_bonds": ["H–F 0.93 Å, order 0.97"], "dipole_D": 1.9, "symmetry_number": 1}}, "reaction_enthalpy_at_298_K_kJ_mol": {"ωB97M-V": -55.5, "PW6B95-D3(BJ)": -52.2, "PBE0-D3(BJ)": -46.5, "r²SCAN-D4": -14.9, "CCSD(T)": -51.4, "range": "40.6 kJ/mol, 92% of their mean size", "signs": "agree"}, "of_which_zero_point_kJ_mol": 15.9, "reaction_entropy_at_298_K_J_mol_K": 52.3, "ωB97M-V_reaction_free_energy_at_1_bar_kJ_mol": {"100 °C": -75.1, "200 °C": -80.3, "300 °C": -85.3, "400 °C": -90.1}, "paths": [{"whole_spin": "doublet", "tries": 264, "path": "The lowest found. A lower one may exist.", "stages": [{"saddle_between": "the reactants' complex and the products' complex, by descents in DFT", "imaginary_mode_cm-1": "707i", "enthalpy_over_the_free_reactants_at_298_K_kJ_mol": {"ωB97M-V": 59.5, "PW6B95-D3(BJ)": 51.8, "PBE0-D3(BJ)": 50.6, "r²SCAN-D4": 38.4, "CCSD(T)": 64.8, "range": "26.4 kJ/mol, 50% of their mean size", "signs": "agree"}, "of_which_zero_point_kJ_mol": 11.2, "entropy_at_298_K_J_mol_K": -90.6, "parting": ["Nb–F 2.04 Å, order 0.55"], "forming": ["H–F 1.43 Å, order 0.27"], "other_bonds_between_the_two": ["Nb–H 1.94 Å, order 0.51"], "charge_on_the_first_reactants_atoms_e": -0.08, "spin_on_them": 0.64, "structure_Å": "Nb 0.00 0.00 0.00; F 0.16 1.63 0.86; F -0.10 -1.37 1.21; F 1.84 -0.02 -0.25; F -0.21 -0.62 -1.73; F -2.02 0.03 0.27; H -1.52 1.01 -0.66"}], "lowest_complexes_found": [{"what": "the products' complex", "enthalpy_over_the_free_reactants_at_298_K_kJ_mol": {"ωB97M-V": -91.9, "PW6B95-D3(BJ)": -85.3, "PBE0-D3(BJ)": -76.5, "r²SCAN-D4": -50.3, "range": "41.6 kJ/mol, 55% of their mean size", "signs": "agree"}, "entropy_at_298_K_J_mol_K": -66.3, "parting": ["Nb–F 2.40 Å, order 0.20"], "forming": ["H–F 0.94 Å, order 0.90"], "charge_on_the_first_reactants_atoms_e": -0.24, "spin_on_them": 1.0}, {"what": "the reactants' complex", "enthalpy_over_the_free_reactants_at_298_K_kJ_mol": {"ωB97M-V": 1.2, "PW6B95-D3(BJ)": -0.4, "PBE0-D3(BJ)": -0.5, "r²SCAN-D4": -0.8, "range": "2.0 kJ/mol, of values near zero", "signs": "too near zero to tell"}, "entropy_at_298_K_J_mol_K": -51.8, "parting": ["Nb–F 1.83 Å, order 0.97"], "forming": ["H–F 3.30 Å, order 0.00"], "charge_on_the_first_reactants_atoms_e": -0.03, "spin_on_them": 0.04}]}], "rates": {"°C": [100, 200, 300, 400], "log10_rate_constant_cm3_per_molecule_and_s": {"ωB97M-V": [-19.3, -17.5, -16.2, -15.4], "PW6B95-D3(BJ)": [-18.3, -16.6, -15.5, -14.8], "PBE0-D3(BJ)": [-18.1, -16.5, -15.4, -14.7], "r²SCAN-D4": [-16.4, -15.1, -14.3, -13.7], "CCSD(T)": [-20.1, -18.1, -16.7, -15.8], "range": [3.7, 3.0, 2.4, 2.1]}, "ωB97M-V_log10_chance_per_collision": [-10.7, -8.9, -7.7, -6.8], "ωB97M-V_limited_at_300_°C_by": "a saddle", "ωB97M-V_tunnelling_factor_at_the_highest_saddle": [1.4, 1.2, 1.1, 1.1]}, "run_times": ["search over shapes, conformers and spins, with the learned potential OrbMol-v2, 3 runs (2 to 6 atoms): 12 to 25 s each on 4 vCPUs (AMD EPYC).", "ωB97X-D3(BJ) relaxations and vibrations, and single points in four functionals, in PySCF (6 atoms): 133 s on 8 vCPUs (AMD EPYC).", "ωB97X-D3(BJ) relaxations and vibrations, and single points in four functionals, in PySCF, 2 runs (1 to 2 atoms): 3 to 10 s each on 4 vCPUs (AMD EPYC).", "ωB97X-D3(BJ) relaxations and vibrations, and single points in four functionals, in PySCF (5 atoms): 342 s on 16 vCPUs (AMD EPYC).", "search for a reaction's path, with the learned potential OrbMol-v2, 2 runs (7 atoms): 181 to 257 s each on 16 vCPUs (AMD EPYC).", "ωB97X-D3(BJ) saddle search and vibrations, and single points in four functionals, in PySCF (7 atoms): 1,115 s on 8 vCPUs (AMD EPYC).", "ωB97X-D3(BJ) relaxation of a complex, its vibrations, and single points in four functionals, in PySCF, 2 runs (7 atoms): 469 to 484 s each on 8 vCPUs (AMD EPYC).", "CCSD(T) in a triple-zeta basis, and MP2 in that and a quadruple-zeta one, in PySCF (7 atoms): 3,087 s on 16 vCPUs (AMD EPYC).", "CCSD(T) in a triple-zeta basis, and MP2 in that and a quadruple-zeta one, in PySCF, 2 runs (5 to 6 atoms): 463 to 1,247 s each on 8 vCPUs (AMD EPYC).", "CCSD(T) in a triple-zeta basis, and MP2 in that and a quadruple-zeta one, in PySCF, 2 runs (1 to 2 atoms): 2 to 4 s each on 4 vCPUs (AMD EPYC)."]}